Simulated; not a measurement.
{"formula": "La7S", "space_group": "Cmcm", "property": "magnetic ground state among collinear orders", "method": {"name": "r²SCAN", "program": "dft", "known_error": "On metals with no moment on V to Ni or in an f shell in our tests, it told rightly whether a magnet has a net moment or is an antiferromagnet in 4 of 7, gave moments to 7 of 18 that have no magnetic order, and made weak magnets' moments several times too large. Its competing phases and elements may have used any of our builds. Put on one zero, their energies agreed within 0.13 meV per atom in nine of ten, but about one magnetic run in fifty ended in another state."}, "notes": ["The moments are spins alone, and a site's is that within a sphere whose radius is about 0.4 of its atom's shortest bond.", "A label such as La1 counts that element's sites, in the structure's order.", "The polarisation is averaged over about 0.1 eV.", "r²SCAN can give a metal moments that are too large, or that the real one lacks, and can choose the wrong order."], "caution": "Some of these results are doubtful; see the notes after them.", "values": {"magnetic_order": "ferrimagnetic", "kind_of_order_is_decided_in_this_method": false, "net_moment_μB_per_formula_unit": 0.09, "magnetisation_T": 0.004, "site_moments_μB": {"La1": -0.04, "La2": -0.06, "La3": 0.08}, "spin_polarisation_at_fermi_level_percent": 3, "list_of_orders": [{"order": "weak moments", "energy_meV_per_magnetic_atom": 0}, {"order": "no moments", "energy_meV_per_magnetic_atom": 47}]}, "structure": {"cell": {"a": 3.925, "b": 12.67, "c": 22.47}, "sites": [["La", "4c", 0, -0.0201, 0.25], ["La", "8f", 0, 0.1365, 0.0306], ["La", "8f", 0, 0.3026, 0.6658], ["La", "8f", 0, 0.4207, 0.1114], ["S", "4c", 0, 0.3047, 0.25]], "relaxed_in": "r²SCAN", "starting_structure": "a guess, made by putting other elements into a known structure and scaling its cell"}, "ground_state": {"method": "r²SCAN", "program": "dft", "energy_above_hull_meV_per_atom": 90}, "notes_on_the_results": {"notes": ["By their coarse meshes of k-points, the list's energies can be several meV off.", "The crystal's relaxation moved far from the starting structure.", "The magnetic order is undecided, since a rougher run with opposed spins, which are slight within the atomic spheres, ended near or below parallel spins and wasn't followed up. The values are for the lowest of the other states. Spins are opposed in all of the La2–La3 pairs at 3.70 Å and in none of the La2–La2 pairs at 3.72 Å.", "No state is clearly lower than this one, of those found from nine collinear starts. The list's distances and energies, per magnetic atom, are from rougher runs with fewer k-points, on the structure relaxed from parallel spins. With the two compared states relaxed and with the full k-points, the best other state whose large spins aren't parallel, which has no moments, lies 32 meV per magnetic atom higher. One rougher run, whose opposed spins are slight within the atomic spheres, ended 0.4 meV per magnetic atom below parallel spins, and isn't counted among the other states. So parallel spins may lead by less or not at all. The atoms that count as magnetic here are 4/7 of the La."]}}